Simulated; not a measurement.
{"property": "how strain changes a point defect's energies", "host": "silicon", "formula": "Si", "defect": "Au on a site of Si paired with In on a site of Si", "symbol": "Au_Si–In_Si", "method": "Plane-wave PAW DFT, in a supercell of 256 sites with one k-point away from Γ, Gaussian smearing of 0.01 eV and no symmetry, at 0 K and without vibrations, dispersion or spin–orbit coupling. Each charge starts from its own lowest site, structure and spin, which a search of many sites, rebonded shapes and random moves had found in r²SCAN and HSE06, without strain and with an older build. Other low shapes or spins were tried again here, and any that came lower was taken. HSE06 relaxed the atoms to 0.005 eV/Å without strain, and to 0.01 at each strain of the series. DD-r²SCAN and r²SCAN each moved the atoms again, without strain. Each method has its own lattice and elastic constants, and its cutoff's middle is 390 eV in HSE06, 450 eV in DD-r²SCAN and 450 eV in r²SCAN. DD-r²SCAN is a dielectric-dependent global hybrid on r²SCAN, whose 8.5% of exact exchange is the inverse of r²SCAN's optical permittivity. G₀W₀ gives only the slope of the host's gap, on r²SCAN's orbitals and lattice and among 6×6×6 k-points, and warned that its gap or screening isn't converged. Each relaxed cell was searched for lower electronic states, with an open shell's net spin held. A strained one starts from the unstrained structure and magnetic order, so another form may come lower under strain. Dipoles come from the stress less the perfect supercell's, averaged over the defect's own symmetry. Charged formation energies have Kumagai and Oba's correction, with r²SCAN's static permittivity and its slope in the strain. Their dipoles take the band edge's own slope, in place of the program's estimated offset.", "known_error": "Against measurements, and as a share of their mean size, HSE06 missed the volumes of 12 dopants in Si, Ge, GaAs and diamond by 20% on average, the pressure shifts of 16 levels in Si, Ge, GaAs and InP by 19%, and the traceless dipoles of 6 defects in Si and diamond by 26%, with every clear sign right. Most of those levels' shifts are largely the band's own. No other host was checked, and so no oxide or nitride.", "definitions": "Strain and stress are positive in tension. The conventional cell's a lies along x and its b in the plane of x and y, and tensors are listed as xx, yy, zz, yz, xz and xy. The elastic dipole is minus the formation energy's slope in the strain, with the atoms' chemical potentials fixed. The relaxation volume is that energy's slope in the pressure, where 1 Å³ is 6.24 meV/GPa. It's the crystal's change of volume at a fixed number of sites. An atom's listed neighbours are only its nearest, and may leave out bonds that are over about a tenth longer. A charged defect's values depend on where its electrons go, and have the Fermi level tied to the valence band's top unless they name the conduction band. Where a strain splits either edge, dipoles and slopes take its mean, while the series takes the highest valence state and the lowest conduction one. Under biaxial strain the crystal is a film on the named plane with a free face, and under uniaxial stress a bar along the named direction with free sides, both by linear elasticity. Slopes are for the printed orientation under each equivalent plane or direction. The series takes at each sign the one that lowers the energy most, as if the defect could turn. Each charge is oriented and turned by itself, so the difference of two charges' printed slopes needn't be a level's.", "notes": ["At the charge 0: Another spin lay close in the search, so the spin is uncertain.", "By the search it can also take the charge -2, at which it wasn't strained."], "host_crystal": {"space_group": "Fd-3m", "a_b_c_Å": {"HSE06": [5.439, 5.439, 5.439], "DD-r²SCAN": [5.438, 5.438, 5.438], "r²SCAN": [5.444, 5.444, 5.444]}, "volume_per_atom_Å3": {"HSE06": 20.11, "DD-r²SCAN": 20.1, "r²SCAN": 20.17}, "bulk_modulus_GPa": {"HSE06": 98, "DD-r²SCAN": 99, "r²SCAN": 97}, "elastic_constants_in_HSE06_GPa": {"C11": 169, "C12": 63, "C44": 81}, "band_gap_eV": {"HSE06": 1.14, "DD-r²SCAN": 1.13, "r²SCAN": 0.77}, "gap_under_pressure_meV_per_GPa": {"HSE06": -17.8, "DD-r²SCAN": -17.0, "r²SCAN": -17.7, "G₀W₀": -15.4}, "dipole_to_add_per_unit_charge_for_the_conduction_band_in_HSE06_eV": [-1.7, -1.7, -1.7, 0.0, 0.0, 0.0]}, "states": [{"charge": 1, "net_spin_μB": 1, "structure_in_HSE06": {"point_group_within_0.04_Å": "m", "in_words": "One In has 3 Si at 2.53 to 2.54 Å and 1 Au at 2.74 Å, and lies on a site of Si, which in the perfect crystal has 4 neighbours at a mean 2.35 Å. One Au has 3 Si at 2.41 to 2.45 Å and 1 In at 2.74 Å, and lies 0.34 Å from a site of Si, which in the perfect crystal has 4 neighbours at a mean 2.35 Å. The largest moments, in μB, are 0.16 on Au, 0.14 on Si and 0.14 on Si.", "nearest_atoms_Å": ["Au -0.77 0.77 0.83", "In 0.77 -0.77 -0.83", "Si 0.88 2.12 1.96", "Si -2.12 -0.88 1.96", "Si -2.02 2.02 -0.85", "Si -0.79 -2.20 -2.23", "Si 2.20 0.79 -2.23", "Si 2.19 -2.19 0.73"]}, "Bader_charges_and_volumes_in_HSE06": "In +0.42 e and 23.7 Å³; Au -1.02 e and 29.0 Å³", "elastic_dipole_eV": {"HSE06": [9.8, 9.8, 6.7, -0.9, 0.9, 5.6], "DD-r²SCAN": [9.6, 9.6, 6.5, -1.0, 1.0, 5.6], "r²SCAN": [9.5, 9.5, 6.5, -1.0, 1.0, 5.4]}, "relaxation_volume_Å3": {"HSE06": 14.3, "DD-r²SCAN": 13.9, "r²SCAN": 14.0}, "relaxation_volume_with_the_Fermi_level_at_the_conduction_band_Å3": {"HSE06": 11.5, "DD-r²SCAN": 11.2, "r²SCAN": 11.2}, "slopes_of_the_formation_energy": {"meV_per_%_of_biaxial_strain": {"(0 0 1)": {"HSE06": -147, "DD-r²SCAN": -145, "r²SCAN": -142}, "(0 1 0), (1 0 0)": {"HSE06": -92, "DD-r²SCAN": -91, "r²SCAN": -90}}, "meV_per_%_of_strain_under_uniaxial_stress": {"[1 1 0]": {"HSE06": -129, "DD-r²SCAN": -127, "r²SCAN": -124}, "[1 -1 0]": {"HSE06": -9, "DD-r²SCAN": -8, "r²SCAN": -9}, "[1 0 -1], [0 1 1]": {"HSE06": -33, "DD-r²SCAN": -32, "r²SCAN": -32}, "[1 0 1], [0 1 -1]": {"HSE06": -53, "DD-r²SCAN": -53, "r²SCAN": -52}}}}, {"charge": 0, "net_spin_μB": 2, "structure_in_HSE06": {"point_group_within_0.04_Å": "3m", "in_words": "One Au has 3 Si at 2.40 Å and 1 In at 2.75 Å, and lies 0.37 Å from a site of Si, which in the perfect crystal has 4 neighbours at a mean 2.35 Å. One In has 3 Si at 2.53 Å and 1 Au at 2.75 Å, and lies on a site of Si, which in the perfect crystal has 4 neighbours at a mean 2.35 Å. The largest moments, in μB, are 0.35 on Au, 0.21 on Si, 0.21 on Si and 0.21 on Si.", "nearest_atoms_Å": ["Au 0.80 0.79 0.79", "In -0.80 -0.79 -0.79", "Si 2.00 2.00 -0.90", "Si -0.90 2.00 2.00", "Si 2.00 -0.90 2.00", "Si 0.74 -2.21 -2.21", "Si -2.21 0.74 -2.21", "Si -2.21 -2.21 0.74"]}, "Bader_charges_and_volumes_in_HSE06": "Au -1.05 e and 29.0 Å³; In +0.45 e and 23.4 Å³", "elastic_dipole_eV": {"HSE06": [9.0, 9.0, 9.0, -3.6, -3.6, -3.6], "DD-r²SCAN": [8.8, 8.8, 8.8, -3.6, -3.6, -3.6], "r²SCAN": [8.6, 8.6, 8.6, -3.6, -3.6, -3.6]}, "relaxation_volume_Å3": {"HSE06": 14.7, "DD-r²SCAN": 14.3, "r²SCAN": 14.2}, "slopes_of_the_formation_energy": {"meV_per_%_of_biaxial_strain": {"(0 0 1), (0 1 0), (1 0 0)": {"HSE06": -113, "DD-r²SCAN": -111, "r²SCAN": -109}}, "meV_per_%_of_strain_under_uniaxial_stress": {"[1 1 0], [0 1 1], [1 0 1]": {"HSE06": -14, "DD-r²SCAN": -14, "r²SCAN": -13}, "[1 -1 0], [1 0 -1], [0 1 -1]": {"HSE06": -91, "DD-r²SCAN": -91, "r²SCAN": -89}}}}, {"charge": -1, "net_spin_μB": 1, "structure_in_HSE06": {"point_group_within_0.04_Å": "m", "in_words": "One Au has 3 Si at 2.36 to 2.41 Å and 1 In at 2.75 Å, and lies 0.43 Å from a site of Si, which in the perfect crystal has 4 neighbours at a mean 2.35 Å. One In has 3 Si at 2.53 Å and 1 Au at 2.75 Å, and lies on a site of Si, which in the perfect crystal has 4 neighbours at a mean 2.35 Å. The largest moments, in μB, are 0.20 on Si and 0.19 on Au.", "nearest_atoms_Å": ["Au 0.84 0.77 0.77", "In -0.84 -0.77 -0.77", "Si 1.85 2.05 -0.93", "Si 1.84 -0.93 2.05", "Si -0.91 1.94 1.94", "Si -2.27 0.74 -2.21", "Si -2.27 -2.21 0.74", "Si 0.66 -2.21 -2.21"]}, "Bader_charges_and_volumes_in_HSE06": "Au -1.14 e and 28.7 Å³; In +0.50 e and 23.0 Å³", "elastic_dipole_eV": {"HSE06": [6.4, 9.8, 9.8, -7.7, -3.0, -3.0], "DD-r²SCAN": [6.2, 9.7, 9.7, -7.7, -3.1, -3.1], "r²SCAN": [6.1, 9.5, 9.5, -7.6, -3.0, -3.0]}, "relaxation_volume_Å3": {"HSE06": 14.2, "DD-r²SCAN": 13.8, "r²SCAN": 13.9}, "relaxation_volume_with_the_Fermi_level_at_the_conduction_band_Å3": {"HSE06": 17.0, "DD-r²SCAN": 16.6, "r²SCAN": 16.7}, "slopes_of_the_formation_energy": {"meV_per_%_of_biaxial_strain": {"(0 0 1), (0 1 0)": {"HSE06": -89, "DD-r²SCAN": -88, "r²SCAN": -86}, "(1 0 0)": {"HSE06": -148, "DD-r²SCAN": -149, "r²SCAN": -145}}, "meV_per_%_of_strain_under_uniaxial_stress": {"[1 1 0], [1 0 1]": {"HSE06": -10, "DD-r²SCAN": -9, "r²SCAN": -8}, "[1 -1 0], [1 0 -1]": {"HSE06": -74, "DD-r²SCAN": -74, "r²SCAN": -73}, "[0 1 1]": {"HSE06": 13, "DD-r²SCAN": 12, "r²SCAN": 12}, "[0 1 -1]": {"HSE06": -151, "DD-r²SCAN": -152, "r²SCAN": -149}}}}], "levels": [{"transition": "(+1/0)", "above_the_valence_band_eV": {"HSE06": 0.22, "DD-r²SCAN": 0.21, "r²SCAN": 0.11}, "growth_of_its_distance_from_the_valence_band_meV_per_GPa": {"HSE06": 2, "DD-r²SCAN": 2, "r²SCAN": 1}, "growth_of_its_distance_from_the_conduction_band_meV_per_GPa": {"HSE06": -20, "DD-r²SCAN": -19, "r²SCAN": -19}}, {"transition": "(0/-1)", "above_the_valence_band_eV": {"HSE06": 0.66, "DD-r²SCAN": 0.66, "r²SCAN": 0.5}, "growth_of_its_distance_from_the_valence_band_meV_per_GPa": {"HSE06": -3, "DD-r²SCAN": -3, "r²SCAN": -2}, "growth_of_its_distance_from_the_conduction_band_meV_per_GPa": {"HSE06": -14, "DD-r²SCAN": -14, "r²SCAN": -15}}], "agreement_of_the_methods": "Each of the defect's volumes and slopes has 3 methods. Of the 22 that aren't close to zero, they agree on every sign, and their range is a median 3% of the largest size.", "series_in_HSE06": {"hydrostatic_pressure": {"volume_change_%": [-1.5, 0.0, 1.5], "pressure_GPa": [1.52, 0.0, -1.42], "band_gap_eV": [1.109, 1.136, 1.162], "charge_+1": {"change_in_formation_energy_meV": [133, 0, -131], "the_same_at_the_conduction_band_meV": [106, 0, -105], "mean_distance_from_In_to_its_3_nearest_Si_Å": [2.526, 2.536, 2.547], "mean_distance_from_Au_to_its_3_nearest_Si_Å": [2.408, 2.419, 2.431]}, "charge_0": {"change_in_formation_energy_meV": [136, 0, -134], "mean_distance_from_Au_to_its_3_nearest_Si_Å": [2.393, 2.404, 2.414], "mean_distance_from_In_to_its_3_nearest_Si_Å": [2.52, 2.529, 2.539]}, "charge_-1": {"change_in_formation_energy_meV": [130, 0, -130], "mean_distance_from_Au_to_its_3_nearest_Si_Å": [2.365, 2.374, 2.383], "mean_distance_from_In_to_its_3_nearest_Si_Å": [2.519, 2.53, 2.54]}, "(+1/0)_above_the_valence_band_eV": [0.225, 0.222, 0.218], "(0/-1)_above_the_valence_band_eV": [0.652, 0.658, 0.662]}, "biaxial_strain_on_(0 0 1)_unless_another_is_named": {"strain_%": [-2.0, -1.0, 0.0, 1.0, 2.0], "stress_GPa": [-3.92, -1.9, 0.0, 1.8, 3.49], "volume_change_per_unit_strain": 1.26, "band_gap_eV": [0.89, 1.015, 1.136, 0.965, 0.799], "rise_of_the_valence_top_beyond_its_mean_slope_meV": [97, 46, 0, 86, 169], "what_spin–orbit_coupling_would_add_to_that_rise_meV": [0, 0, 0, -14, -16], "charge_+1": {"plane": ["(0 1 0)", "(0 1 0)", null, "(0 0 1)", "(0 0 1)"], "change_in_formation_energy_meV": [187, 109, 0, -68, -152], "the_same_at_the_conduction_band_meV": [-59, -12, 0, -239, -490], "mean_distance_from_In_to_its_3_nearest_Si_Å": [2.518, 2.526, 2.536, 2.544, 2.552], "mean_distance_from_Au_to_its_3_nearest_Si_Å": [2.399, 2.409, 2.419, 2.428, 2.438]}, "charge_0": {"change_in_formation_energy_meV": [181, 102, 0, -123, -264], "mean_distance_from_Au_to_its_3_nearest_Si_Å": [2.387, 2.395, 2.404, 2.413, 2.422], "mean_distance_from_In_to_its_3_nearest_Si_Å": [2.514, 2.522, 2.529, 2.538, 2.547]}, "charge_-1": {"plane": ["(0 0 1)", "(0 0 1)", null, "(1 0 0)", "(1 0 0)"], "change_in_formation_energy_meV": [-21, 16, 0, -243, -497], "mean_distance_from_Au_to_its_3_nearest_Si_Å": [2.358, 2.366, 2.374, 2.382, 2.39], "mean_distance_from_In_to_its_3_nearest_Si_Å": [2.513, 2.521, 2.53, 2.537, 2.546]}, "(+1/0)_above_the_valence_band_eV": [0.216, 0.215, 0.222, 0.167, 0.11], "(0/-1)_above_the_valence_band_eV": [0.455, 0.571, 0.658, 0.538, 0.425]}, "uniaxial_stress_along_[1 1 0]_unless_another_is_named": {"strain_%": [-1.0, 0.0, 1.0], "stress_GPa": [-1.76, 0.0, 1.7], "volume_change_per_unit_strain": 0.59, "band_gap_eV": [1.027, 1.136, 1.048], "rise_of_the_valence_top_beyond_its_mean_slope_meV": [74, 0, 40], "what_spin–orbit_coupling_would_add_to_that_rise_meV": [-13, 0, -5], "charge_+1": {"direction": ["[1 -1 0]", null, "[1 1 0]"], "change_in_formation_energy_meV": [77, 0, -91], "the_same_at_the_conduction_band_meV": [-32, 0, -179], "mean_distance_from_In_to_its_3_nearest_Si_Å": [2.534, 2.536, 2.542], "mean_distance_from_Au_to_its_3_nearest_Si_Å": [2.417, 2.419, 2.425]}, "charge_0": {"direction": ["[1 1 0]", null, "[1 -1 0]"], "change_in_formation_energy_meV": [6, 0, -93], "mean_distance_from_Au_to_its_3_nearest_Si_Å": [2.401, 2.404, 2.41], "mean_distance_from_In_to_its_3_nearest_Si_Å": [2.527, 2.529, 2.535]}, "charge_-1": {"direction": ["[0 1 1]", null, "[0 1 -1]"], "change_in_formation_energy_meV": [-96, 0, -190], "mean_distance_from_Au_to_its_3_nearest_Si_Å": [2.372, 2.374, 2.379], "mean_distance_from_In_to_its_3_nearest_Si_Å": [2.528, 2.53, 2.535]}, "(+1/0)_above_the_valence_band_eV": [0.151, 0.222, 0.219], "(0/-1)_above_the_valence_band_eV": [0.555, 0.658, 0.561]}}, "run_times": ["HSE06 relaxation and search for lower states of the perfect supercell, in the DFT code (256 atoms): 30 s on one H200.", "HSE06 relaxation and search for lower states, in the DFT code, 3 runs (256 atoms): 50 to 72 s each on one H100.", "HSE06 relaxations and searches for lower states under strain of the perfect supercell, in the DFT code, 3 runs (256 atoms): 59 to 105 s each on one H100.", "HSE06 relaxations and searches for lower states under strain of the perfect supercell, in the DFT code, 5 runs (256 atoms): 60 to 110 s each on one H200.", "HSE06 relaxations and searches for lower states under strain, in the DFT code, 3 runs (256 atoms): 286 to 344 s each on one H100.", "r²SCAN relaxation and search for lower states of the perfect supercell, in the DFT code (256 atoms): 158 s on 16 vCPUs (AMD EPYC).", "r²SCAN relaxation, in the DFT code, 2 runs (256 atoms): 351 to 369 s each on 8 vCPUs (AMD EPYC 9755).", "HSE06 relaxation, in the DFT code, 2 runs (256 atoms): 17 to 30 s each on one H100.", "DD-r²SCAN relaxation and search for lower states of the perfect supercell, in the DFT code (256 atoms): 47 s on one H200.", "DD-r²SCAN relaxation and search for lower states, in the DFT code, 3 runs (256 atoms): 62 to 80 s each on one H100.", "r²SCAN relaxation and search for lower states, in the DFT code, 3 runs (256 atoms): 562 to 827 s each on 16 vCPUs (AMD EPYC 9755)."]}